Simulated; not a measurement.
{"series": "Ta clusters on Mo(110)", "what_changes": "the number of atoms", "about": "These values are gathered from the members' own records, and the series may have further members that aren't given here. A pair of members is compared in the methods that have both. The methods disagree on it if two put it in opposite orders, each by more than any stated margin, and it's otherwise too close to tell if one is within that margin. Signs are counted likewise. A percentage is null where the mean size is within the margin. Agreement between methods doesn't show that they're right.", "quantities": [{"quantity": "binding of the last atom, against a lone adatom, in eV", "methods_and_checks": ["Slab DFT in our DFT code, on the lowest flat and heaped clusters that a search with learned potentials and DFT found. Each semilocal method relaxed those, and any hybrid's or VASP's values are single points. A positive binding is a gain. One that breaks or much stretches a bond of the slab counts as reacted, and is used only where no other was found, or where most clusters react. A cluster is heaped if an atom sits on top of others, or stands over 1.2 Å above one and clearly further from the slab, so an upright one counts. Any other is called flat, and can be tilted, puckered or even three-dimensional. Either may be a saddle. This method missed our own marks against measurements. In r²SCAN+rVV10, dimers' binding on metals had a median error of 47% (0.09 eV; always guessing the measured median gives 34%), too strong in 6 of 14, with the right sign in 10 of 11 changes over 0.1 eV. Lone atoms' binding, nearly all on metals, had a median error of 26% (0.53 eV; always guessing the measured median gives 15%), too strong in 21 of 26, with the right sign in 48 of 62 changes over 0.1 eV. Whether the flat cluster of six is the lower gave the observed wetting in 50 of 59 pairs, and wrongly said 'wets' in 9 and 'does not wet' in 0, while guessing that metals alone are wetted gets 50. No nitride, silica or passivated face was among these. The search can miss a form's lowest cluster, and the slab, its mesh or a sheet's cell can be too small. A search of twice the effort from another seed, on 25 random pairs whose surface mostly stays intact, ended over 0.1 eV lower for 8 of 129 structures and as much higher for 1 (by at most 1.2 eV, or 11% of that one's binding against free atoms). It found 6 forms that the first hadn't, and missed 3. With a denser mesh (and a metal one layer thicker) or a wider sheet, the binding per atom of 12 clusters of four against free atoms moved by at most 0.09 eV (2%). Heaped less flat moved by at most 0.11 eV (10% of its mean size), but for one case whose new search missed the lowest heap, by 2.0 eV."], "members": [{"member": "2 atoms", "r²SCAN+rVV10": 0.58, "RPBE": 0.53, "PBEsol": 0.64}, {"member": "3 atoms", "r²SCAN+rVV10": 0.93, "RPBE": 0.79, "PBEsol": 0.92}, {"member": "4 atoms", "r²SCAN+rVV10": 1.1, "RPBE": 1.01, "PBEsol": 1.18}, {"member": "5 atoms", "r²SCAN+rVV10": 0.61, "RPBE": 0.49, "PBEsol": 0.62}, {"member": "6 atoms", "r²SCAN+rVV10": 1.17, "RPBE": 1.03, "PBEsol": 1.2}], "agreement": {"margin": 0.05, "all methods": {"on_each_member's_sign": {"agree": 5, "disagree": 0}, "on_each_pair's_order": {"agree": 8, "disagree": 0, "too_close_to_tell": 2}}, "RPBE against r²SCAN+rVV10": {"on_each_member's_sign": {"agree": 5, "disagree": 0}, "on_each_pair's_order": {"agree": 8, "disagree": 0, "too_close_to_tell": 2}, "mean_difference": -0.108, "mean_absolute_difference_as_percent_of_the_mean_size": 12.3, "mean_absolute_difference_in_changes_between_members_as_percent_of_their_mean_size": 13.8}, "PBEsol against r²SCAN+rVV10": {"on_each_member's_sign": {"agree": 5, "disagree": 0}, "on_each_pair's_order": {"agree": 8, "disagree": 0, "too_close_to_tell": 2}, "mean_difference": 0.034, "mean_absolute_difference_as_percent_of_the_mean_size": 4.3, "mean_absolute_difference_in_changes_between_members_as_percent_of_their_mean_size": 13.8}}}, {"quantity": "energy per atom over the bulk metal, in eV", "methods_and_checks": ["Slab DFT in our DFT code, on the lowest flat and heaped clusters that a search with learned potentials and DFT found. Each semilocal method relaxed those, and any hybrid's or VASP's values are single points. A positive binding is a gain. One that breaks or much stretches a bond of the slab counts as reacted, and is used only where no other was found, or where most clusters react. A cluster is heaped if an atom sits on top of others, or stands over 1.2 Å above one and clearly further from the slab, so an upright one counts. Any other is called flat, and can be tilted, puckered or even three-dimensional. Either may be a saddle. This method missed our own marks against measurements. In r²SCAN+rVV10, dimers' binding on metals had a median error of 47% (0.09 eV; always guessing the measured median gives 34%), too strong in 6 of 14, with the right sign in 10 of 11 changes over 0.1 eV. Lone atoms' binding, nearly all on metals, had a median error of 26% (0.53 eV; always guessing the measured median gives 15%), too strong in 21 of 26, with the right sign in 48 of 62 changes over 0.1 eV. Whether the flat cluster of six is the lower gave the observed wetting in 50 of 59 pairs, and wrongly said 'wets' in 9 and 'does not wet' in 0, while guessing that metals alone are wetted gets 50. No nitride, silica or passivated face was among these. The search can miss a form's lowest cluster, and the slab, its mesh or a sheet's cell can be too small. A search of twice the effort from another seed, on 25 random pairs whose surface mostly stays intact, ended over 0.1 eV lower for 8 of 129 structures and as much higher for 1 (by at most 1.2 eV, or 11% of that one's binding against free atoms). It found 6 forms that the first hadn't, and missed 3. With a denser mesh (and a metal one layer thicker) or a wider sheet, the binding per atom of 12 clusters of four against free atoms moved by at most 0.09 eV (2%). Heaped less flat moved by at most 0.11 eV (10% of its mean size), but for one case whose new search missed the lowest heap, by 2.0 eV."], "members": [{"member": "2 atoms", "r²SCAN+rVV10": 0.94, "RPBE": 0.8, "PBEsol": 0.9}, {"member": "3 atoms", "r²SCAN+rVV10": 0.73, "RPBE": 0.62, "PBEsol": 0.7}, {"member": "4 atoms", "r²SCAN+rVV10": 0.58, "RPBE": 0.48, "PBEsol": 0.54}, {"member": "5 atoms", "r²SCAN+rVV10": 0.59, "RPBE": 0.5, "PBEsol": 0.55}, {"member": "6 atoms", "r²SCAN+rVV10": 0.5, "RPBE": 0.42, "PBEsol": 0.46}], "agreement": {"margin": 0.04, "all methods": {"on_each_member's_sign": {"agree": 5, "disagree": 0}, "on_each_pair's_order": {"agree": 9, "disagree": 0, "too_close_to_tell": 1}}, "RPBE against r²SCAN+rVV10": {"on_each_member's_sign": {"agree": 5, "disagree": 0}, "on_each_pair's_order": {"agree": 9, "disagree": 0, "too_close_to_tell": 1}, "mean_difference": -0.104, "mean_absolute_difference_as_percent_of_the_mean_size": 15.6, "mean_absolute_difference_in_changes_between_members_as_percent_of_their_mean_size": 13.6}, "PBEsol against r²SCAN+rVV10": {"on_each_member's_sign": {"agree": 5, "disagree": 0}, "on_each_pair's_order": {"agree": 9, "disagree": 0, "too_close_to_tell": 1}, "mean_difference": -0.038, "mean_absolute_difference_as_percent_of_the_mean_size": 5.7, "mean_absolute_difference_in_changes_between_members_as_percent_of_their_mean_size": 1.9}}}, {"quantity": "heaped less flat, for the whole cluster (positive if flat is lower), in eV", "methods_and_checks": ["Slab DFT in our DFT code, on the lowest flat and heaped clusters that a search with learned potentials and DFT found. Each semilocal method relaxed those, and any hybrid's or VASP's values are single points. A positive binding is a gain. One that breaks or much stretches a bond of the slab counts as reacted, and is used only where no other was found, or where most clusters react. A cluster is heaped if an atom sits on top of others, or stands over 1.2 Å above one and clearly further from the slab, so an upright one counts. Any other is called flat, and can be tilted, puckered or even three-dimensional. Either may be a saddle. This method missed our own marks against measurements. In r²SCAN+rVV10, dimers' binding on metals had a median error of 47% (0.09 eV; always guessing the measured median gives 34%), too strong in 6 of 14, with the right sign in 10 of 11 changes over 0.1 eV. Lone atoms' binding, nearly all on metals, had a median error of 26% (0.53 eV; always guessing the measured median gives 15%), too strong in 21 of 26, with the right sign in 48 of 62 changes over 0.1 eV. Whether the flat cluster of six is the lower gave the observed wetting in 50 of 59 pairs, and wrongly said 'wets' in 9 and 'does not wet' in 0, while guessing that metals alone are wetted gets 50. No nitride, silica or passivated face was among these. The search can miss a form's lowest cluster, and the slab, its mesh or a sheet's cell can be too small. A search of twice the effort from another seed, on 25 random pairs whose surface mostly stays intact, ended over 0.1 eV lower for 8 of 129 structures and as much higher for 1 (by at most 1.2 eV, or 11% of that one's binding against free atoms). It found 6 forms that the first hadn't, and missed 3. With a denser mesh (and a metal one layer thicker) or a wider sheet, the binding per atom of 12 clusters of four against free atoms moved by at most 0.09 eV (2%). Heaped less flat moved by at most 0.11 eV (10% of its mean size), but for one case whose new search missed the lowest heap, by 2.0 eV."], "members": [{"member": "4 atoms", "r²SCAN+rVV10": 3.01, "RPBE": 2.69, "PBEsol": 2.98}, {"member": "5 atoms", "r²SCAN+rVV10": 1.44, "RPBE": 1.36, "PBEsol": 1.5}, {"member": "6 atoms", "r²SCAN+rVV10": 1.29, "RPBE": 1.13, "PBEsol": 1.31}], "agreement": {"margin": 0.05, "all methods": {"on_each_member's_sign": {"agree": 3, "disagree": 0}, "on_each_pair's_order": {"agree": 3, "disagree": 0}}, "RPBE against r²SCAN+rVV10": {"on_each_member's_sign": {"agree": 3, "disagree": 0}, "on_each_pair's_order": {"agree": 3, "disagree": 0}, "mean_difference": -0.187, "mean_absolute_difference_as_percent_of_the_mean_size": 9.8, "mean_absolute_difference_in_changes_between_members_as_percent_of_their_mean_size": 14.0}, "PBEsol against r²SCAN+rVV10": {"on_each_member's_sign": {"agree": 3, "disagree": 0}, "on_each_pair's_order": {"agree": 3, "disagree": 0}, "mean_difference": 0.0167, "mean_absolute_difference_as_percent_of_the_mean_size": 1.9, "mean_absolute_difference_in_changes_between_members_as_percent_of_their_mean_size": 5.2}}}]}